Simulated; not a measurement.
{"property": "the segregation of a surface solute to a step, and its effect on the step's energy", "crystal": "fcc Cu", "terrace": "(111)", "step": "the A step (close-packed, with a square microfacet)", "guest": "Pt", "series": ["Solutes at the A step (close-packed, with a square microfacet) on Cu(111), by the guest", "Pt as a solute at steps, by the surface and its step"], "method": "Plane-wave PAW DFT in VASP 6.6.1, in r²SCAN+rVV10, PBEsol and RPBE, with the datasets Cu and Pt (made for PBE), a cutoff of 400 eV and 0.3 eV of first-order Methfessel–Paxton smearing, from which the energies are extrapolated to none. In rVV10, b is 11.95. PBEsol relaxed the atoms, keeping their symmetry, until no force passed 0.018 eV/Å, with rough real-space projectors and 8 k-points in the whole zone. Each method's energy is a single point on that structure, stretched to the method's own bulk lattice, on 40 k-points in PBEsol and as dense a mesh in the others. The runs have no spin. There is no spin–orbit, zero-point or thermal term. No reconstruction was tried, though some real faces and edges have one. The slab is a (557) vicinal face of 84 atoms, about 5 layers thick with its lowest 42 atoms held, whose terraces are 12.4 Å wide. It has one guest in each 7.6 Å along the steps. The k-mesh is about 1.4 times as dense each way as our usual one. All sites share that cell and k-mesh, and the single points have a dipole correction.", "definitions": "The guest took the place of one Cu atom in the top layer: in the terrace's middle, in the step's edge, or in its foot, which is the lower terrace's first bare row. It was also added against the step, where the next row would begin, and in each sort of hollow in the terrace's middle. Those slabs have one more Cu atom, which is counted at the bulk metal's energy, as if it came from a kink. Deeper sites, kinks and pairs of guests weren't tried, and any of them may lie lower. The binding is the lowest energy in the terrace's middle less the lowest at the step, so a positive one means that the guest gathers at steps. The ratio of occupancies is the Boltzmann factor of that alone, for dilute guests in equilibrium. The change in the step's energy is for moving one guest from the terraces to each 7.6 Å of step. Distances are PBEsol's, with the edge and the terrace's plane taken at the unrelaxed sites, and neighbours' coordinates are along the step, across it towards the lower terrace, and up from the terrace. A change in the work function is from the clean slab's, is converged only to about 0.04 eV, and is left out where a run's density hadn't settled enough for that.", "known_errors": "This method missed our check against 30 observations of whether a guest gathers at steps, which asked it to beat always guessing steps. The sign of r²SCAN+rVV10's binding was right in 27 of the 29 that it was run on, and PBEsol's and RPBE's in 28 of 30, exactly as many as by that guess. Every wrong sign was that of a binding within about 0.06 eV of zero, and r²SCAN+rVV10's for Fe in Pt compared unlike magnetic states. The test is weak: only two of the observed guests stay on terraces, several were seen as rows and not as single atoms, and it doesn't test the binding's size. Those counts are for our usual k-mesh. On a denser one, r²SCAN+rVV10's binding of S on Cu(100) goes from just under zero to 0.02 eV, which makes that sign wrong too. The cell's size is the largest numerical error that we found. In PBEsol tests of guests on Cu, Mo and Ru, terraces about 1.5 times as wide moved the binding by 0.01 to 0.12 eV, which is 5 to 40% of those over 0.1 eV. From five to seven layers, that of Cu in Mo ranged from 0.30 to 0.35 eV. From five to eight, that of In in Cu fell from 0.13 to 0.09 eV, though on a denser k-mesh only from 0.11 to 0.10. Denser meshes moved four guests' bindings by at most 0.02 eV (17%), but that of S on a thinner slab of Cu(100) from 0.03 to 0.06 eV. For 40 guests on Cu and Ag that we chose for their sensitivity to the mesh, one 1.4 times as dense each way as our usual one moved the bindings by a median of 0.03 eV and by at most 0.05 eV, and those over 0.1 eV by 4 to 30%. On Al, a mesh 1.7 times as dense each way as our usual one moved them by up to 0.05 eV, which took that of Ag from 0.25 to 0.20 eV (20%). Relaxing in each method moved those of In and O on Cu, which have no spin, by under 0.01 eV (5%). In r²SCAN+rVV10 it lowered that of Mo in Cu, whose moment differs between methods, by 0.03 eV (19%). Randomly moved starts found no lower site in four cases.", "binding_to_the_step_eV": {"r²SCAN+rVV10": 0.03, "PBEsol": 0.03, "RPBE": 0.0}, "agreement": "Its sign is too close to tell in at least one method, which is within 0.05 eV of zero.", "energies_relative_to_that_in_the_terrace_eV": {"in the edge": {"r²SCAN+rVV10": 0.26, "PBEsol": 0.28, "RPBE": 0.23}, "in the foot": {"r²SCAN+rVV10": -0.03, "PBEsol": -0.03, "RPBE": 0.0}, "added against the step": {"r²SCAN+rVV10": 0.84, "PBEsol": 0.9, "RPBE": 0.71}, "added on the terrace": {"r²SCAN+rVV10": 1.95, "PBEsol": 2.02, "RPBE": 1.59}}, "lowest_at_the_step": {"r²SCAN+rVV10": "in the foot", "PBEsol": "in the foot", "RPBE": "in the foot"}, "check_of_the_k_mesh": "On the relaxations' mesh, which is about 2.1 times as coarse each way, PBEsol's binding changes by -2 meV (7%), and its energies relative to the terrace by up to 23 meV.", "log10_of_the_ratio_of_the_best_step_site's_occupancy_to_the_best_terrace_site's": {"25 °C": {"r²SCAN+rVV10": 0.4, "PBEsol": 0.6, "RPBE": 0.0}, "200 °C": {"r²SCAN+rVV10": 0.3, "PBEsol": 0.4, "RPBE": 0.0}, "400 °C": {"r²SCAN+rVV10": 0.2, "PBEsol": 0.3, "RPBE": 0.0}}, "change_in_the_step's_energy_at_this_coverage_meV_per_ang": {"r²SCAN+rVV10": -3, "PBEsol": -5, "RPBE": 0}, "clean_step_energy_from_thicker_slabs_meV_per_ang": {"r²SCAN+rVV10": 132, "PBEsol": 125, "RPBE": 91}, "sites": [{"site": 1, "place": "in the terrace", "nearest_atoms": "6 Cu of the terrace at 2.54 to 2.55 Å and 3 Cu beneath the surface at 2.56 Å", "above_the_terrace's_plane_ang": 0.01, "energy_relative_to_that_in_the_terrace_eV": {"r²SCAN+rVV10": 0.0, "PBEsol": 0.0, "RPBE": 0.0}, "neighbours_from_the_guest_ang": ["Cu -1.28 2.19 -0.02", "Cu 1.28 2.19 -0.02", "Cu -1.28 -2.19 0.00", "Cu 1.28 -2.19 0.00", "Cu 2.55 0.00 -0.01", "Cu -2.55 0.00 -0.01", "Cu -1.27 -0.74 -2.09", "Cu 1.27 -0.74 -2.09", "Cu 0.00 1.47 -2.10"]}, {"site": 2, "place": "in the edge", "nearest_atoms": "2 Cu beneath the surface at 2.52 Å, 2 Cu of the terrace at 2.53 Å, 2 Cu of the edge at 2.54 Å and 1 Cu of the foot at 2.54 Å", "beyond_the_edge_ang": -0.06, "above_the_edge_ang": -0.06, "energy_relative_to_that_in_the_terrace_eV": {"r²SCAN+rVV10": 0.26, "PBEsol": 0.28, "RPBE": 0.23}, "change_in_the_work_function_eV": {"PBEsol": 0.11}, "neighbours_from_the_guest_ang": ["Cu 1.27 -0.65 -2.07", "Cu -1.27 -0.65 -2.07", "Cu 1.27 -2.19 0.02", "Cu -1.27 -2.19 0.02", "Cu 0.00 1.59 -1.98", "Cu 2.54 -0.04 -0.04", "Cu -2.54 -0.04 -0.04"]}, {"site": 3, "place": "in the foot", "nearest_atoms": "1 Cu of the edge at 2.52 Å, 2 Cu of the terrace at 2.54 Å, 2 Cu of the foot at 2.56 Å and 5 Cu beneath the surface at 2.59 to 2.63 Å", "beyond_the_edge_ang": 1.52, "above_the_edge_ang": -1.97, "energy_relative_to_that_in_the_terrace_eV": {"r²SCAN+rVV10": -0.03, "PBEsol": -0.03, "RPBE": 0.0}, "neighbours_from_the_guest_ang": ["Cu 0.00 -1.67 1.89", "Cu 1.28 2.19 -0.10", "Cu -1.28 2.19 -0.10", "Cu 2.56 0.00 -0.06", "Cu -2.56 0.00 -0.06", "Cu 1.27 -2.25 -0.15", "Cu -1.27 -2.25 -0.15", "Cu 0.00 1.42 -2.17", "Cu 1.27 -0.78 -2.17", "Cu -1.27 -0.78 -2.17"]}, {"site": 4, "place": "added against the step", "nearest_atoms": "2 Cu of the foot at 2.46 Å, 2 Cu of the edge at 2.49 Å and 1 Cu of the terrace at 2.53 Å", "beyond_the_edge_ang": 2.06, "above_the_edge_ang": -0.09, "energy_relative_to_that_in_the_terrace_eV": {"r²SCAN+rVV10": 0.84, "PBEsol": 0.9, "RPBE": 0.71}, "change_in_the_work_function_eV": {"PBEsol": 0.06}, "neighbours_from_the_guest_ang": ["Cu 1.32 -0.57 -2.00", "Cu -1.32 -0.57 -2.00", "Cu 1.29 -2.13 0.01", "Cu -1.29 -2.13 0.01", "Cu 0.00 1.62 -1.94"]}, {"site": 5, "place": "added on the terrace, in an fcc hollow", "nearest_atoms": "3 Cu of the terrace at 2.40 Å", "above_the_terrace's_plane_ang": 1.8, "energy_relative_to_that_in_the_terrace_eV": {"r²SCAN+rVV10": 1.95, "PBEsol": 2.02, "RPBE": 1.59}, "neighbours_from_the_guest_ang": ["Cu -1.33 -0.74 -1.86", "Cu 1.33 -0.74 -1.86", "Cu 0.00 1.53 -1.85"]}, {"site": 6, "place": "added on the terrace, in an hcp hollow", "nearest_atoms": "3 Cu of the terrace at 2.40 to 2.41 Å", "above_the_terrace's_plane_ang": 1.82, "energy_above_this_place's_lowest_in_the_relaxations_eV": {"PBEsol": 0.09}}], "clean_slab_in_PBEsol": {"work_function_eV": 4.78, "atom_of_the_terrace": {"neighbours_within_3.0_ang": 9, "filled_d_states'_centre_relative_to_the_Fermi_level_eV": -2.59}, "atom_of_the_foot": {"neighbours_within_3.0_ang": 10, "filled_d_states'_centre_relative_to_the_Fermi_level_eV": -2.65}, "atom_of_the_edge": {"neighbours_within_3.0_ang": 7, "filled_d_states'_centre_relative_to_the_Fermi_level_eV": -2.41}}, "bulk_lattices_ang": {"r²SCAN+rVV10": {"a": 3.571}, "PBEsol": {"a": 3.57}, "RPBE": {"a": 3.677}}, "run_times": ["r²SCAN+rVV10 fit of a bulk lattice, in VASP (1 atoms): 269 s on 16 vCPUs (AMD EPYC).", "PBEsol fit of a bulk lattice, in VASP (1 atoms): 50 s on 16 vCPUs (AMD EPYC).", "RPBE fit of a bulk lattice, in VASP (1 atoms): 55 s on 16 vCPUs (AMD EPYC).", "PBEsol relaxation of a slab, in VASP (28 atoms): 550 s on 16 vCPUs (AMD EPYC).", "PBEsol relaxation of a slab, in VASP, 6 runs (84 to 85 atoms): 604 to 1,740 s each on 32 vCPUs (AMD EPYC, Intel Xeon).", "PBEsol single point of a slab, in VASP, 7 runs (84 to 85 atoms): 1,326 to 3,162 s each on 32 vCPUs (AMD EPYC).", "r²SCAN+rVV10 single point of a slab, in VASP, 5 runs (84 to 85 atoms): 1,762 to 4,014 s each on 32 vCPUs (AMD EPYC, Intel Xeon).", "RPBE single point of a slab, in VASP, 5 runs (84 to 85 atoms): 1,206 to 3,419 s each on 32 vCPUs (AMD EPYC, Intel Xeon)."]}